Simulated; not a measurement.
{"material": "P6/mmm BaAg₅(10-10) on P-3m1 GeSb₄Te₇(0001)", "family": "metals on semiconductors and insulators", "design": {"substrate": "GeSb4Te7", "film": "BaAg5", "fit": 1}, "method": "Our DFT code. r²SCAN+rVV10 with PAW at 480 eV and a dipole correction, on two stoichiometric slabs that meet at one interface, in vacuum. A metal's slab is about 12 Å thick, and another's about 18 to 22 Å, or less in the densest crystals. The learned potential PET-MAD, with D3, thins the strained film, relaxes each slab's far face, and searches the placings of a few stored endings. It moves a magnetic metal, and some other magnets, only as a whole, and those thin as a usual metal does. For up to three pairs of endings, DFT then relaxes up to 6 Å on each side of the interface, with the rest of the film rigid, and the same atoms of each slab alone. The values are those of the pair with the highest work of separation less the cost of its two cuts, which is the potential's less what the bare slabs gain in DFT. Band edges are the unstrained bulk crystals' in HSE06, plus spin–orbit shifts from r²SCAN in VASP where an element is as heavy as Cu (in a magnet, only with Se, Br, Te or I). They are lined up by the atoms' potentials in each slab's middle, and followed to the interface along any field there. Where a metal's carriers enter r²SCAN's own bands, they are read just behind the relaxed atoms. The crystals were relaxed once beforehand in VASP's r²SCAN+rVV10, and PET-MAD ranked their faces.", "check_against_measurements": {"summary": "The barriers were compared with published measurements on 249 pairs, whatever face was measured and with a pair's two barriers related by its measured gap, and were 0.45 eV off for electrons and 0.53 for holes (root mean square), with the largest misses on wide gaps. Their differences between two substrates under one metal beat predicting none, though for electrons only narrowly without the gaps of over 5 eV, but those between two metals on one substrate didn't: they were 0.44 eV off against 0.38, though 70% of those measured at 0.2 eV or more had the right sign. The works were compared with those of 62 pairs, mostly from liquid drops on ceramics or glass and then raised by 28% (the median by which the solid metals' calculated surface energies exceed their liquids' measured surface tensions), and were 0.76 J/m² too high on average, most of all on nitrides, SiC and diamond, and their differences were worse than predicting none (1.04 against 0.54 J/m²). The dipole is unchecked. Where two metals' barriers were calculated to differ by 0.65 eV or more, the measured difference was typically a third of that, so a ranking of metals is the calculation's, and may not hold in real contacts. The 25 electron barriers that were calculated at 0.6 eV or less, with 1.5 eV or more for holes, were 0.5 eV too low on average. About a fifth of the library was added after this comparison: most of its magnets, ordered alloys and semimetals, every crystal of over 24 atoms, and those with Pr, Nd or a noble gas. Eleven electron barriers with those metals, seven of them Cr's, were then 0.77 eV off, or 0.43 without Cr on BN, which was 2.2 eV too low. Three more were stopped unfinished.", "properties": {"electron barrier": {"bar": "missed, with an error in a change of substrate of 0.63 eV, against a bar of 0.40 and 1.31 for predicting no change", "least_change_taken_as_resolved": "0.65 eV"}, "hole barrier": {"bar": "missed, with an error in a change of substrate of 0.80 eV, against a bar of 0.40 and 1.71 for predicting no change", "least_change_taken_as_resolved": "0.8 eV"}}, "failed": {"a barrier's change between two metals on one substrate": "an error of 0.44 eV, against a bar of 0.40 and 0.38 for predicting no change", "work of separation": "an error in a change of 1.04 J/m², against a bar of 0.45 and 0.54 for predicting no change"}}, "known_limit": "Against measurements of liquid metals on crystals with a gap, this method's works of separation did worse than predicting no change. They are those of ideal, clean faces, and can be many times the measured ones, above all on diamond, SiC and nitrides.", "no_result": "The band edges of bulk GeSb₄Te₇ couldn't be calculated, so no DFT was run on the interface. The electrons did not reach self-consistency.", "run_times": ["r²SCAN+rVV10 potentials and edges of a bulk crystal in our DFT code (12 atoms): 17 s on 16 vCPUs (AMD EPYC).", "HSE06 band edges of a bulk crystal in our DFT code (12 atoms): 36 s on 16 vCPUs (AMD EPYC).", "a step, with no result: 393 s on 16 vCPUs (AMD EPYC).", "structure search with the learned potential PET-MAD and D3 (156 atoms): 238 s on 16 vCPUs (AMD EPYC)."]}